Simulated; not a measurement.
{"material": "P6/mmm FeSn(0001) on P6₃/m Ca₅P₃O₁₂F(0001)", "family": "metals on semiconductors and insulators", "design": {"substrate": "Ca5P3O12F", "film": "FeSn", "fit": 1}, "method": "One abrupt interface between two stoichiometric slabs in vacuum, at 0 K, with the film strained to the substrate. Indices are on the axes of each space group's standard setting. Each crystal was relaxed beforehand in r²SCAN+rVV10 in VASP. The learned potential PET-MAD ranked its faces and endings, and with D3 chose the arrangement, and but for magnetic metals and some other magnets set the film's thinning and inner displacements and each slab's far face, which DFT holds as they are. r²SCAN+rVV10 in our DFT code (PAW, 480 eV, dipole correction) relaxed up to 6 Å on each side of the interface, and the same atoms of each slab alone, for up to three pairs of endings. The values are those of the pair with the highest work of separation less the cost of its two cuts, which is the potential's less what the bare slabs gain in DFT. Band edges are those of the unstrained bulk crystals in HSE06, plus any spin–orbit shift from r²SCAN in VASP, lined up by the atoms' potentials in each slab's middle, and followed to the interface along any field there.", "check_against_measurements": {"summary": "The barriers were compared with published measurements on 249 pairs, whatever face was measured and with a pair's two barriers related by its measured gap, and were 0.45 eV off for electrons and 0.53 for holes (root mean square), with the largest misses on wide gaps. Their differences between two substrates under one metal beat predicting none, though for electrons only narrowly without the gaps of over 5 eV, but those between two metals on one substrate didn't: they were 0.44 eV off against 0.38, though 70% of those measured at 0.2 eV or more had the right sign. The works were compared with those of 62 pairs, mostly from liquid drops on ceramics or glass and then raised by 28% (the median by which the solid metals' calculated surface energies exceed their liquids' measured surface tensions), and were 0.76 J/m² too high on average, most of all on nitrides, SiC and diamond, and their differences were worse than predicting none (1.04 against 0.54 J/m²). The dipole is unchecked. Where two metals' barriers were calculated to differ by 0.65 eV or more, the measured difference was typically a third of that, so a ranking of metals is the calculation's, and may not hold in real contacts. The 25 electron barriers that were calculated at 0.6 eV or less, with 1.5 eV or more for holes, were 0.5 eV too low on average. About a fifth of the library was added after this comparison: most of its magnets, ordered alloys and semimetals, every crystal of over 24 atoms, and those with Pr, Nd or a noble gas. Eleven electron barriers with those metals, seven of them Cr's, were then 0.77 eV off, or 0.43 without Cr on BN, which was 2.2 eV too low. Three more were stopped unfinished.", "properties": {"electron barrier": {"bar": "missed, with an error in a change of substrate of 0.63 eV, against a bar of 0.40 and 1.31 for predicting no change", "least_change_taken_as_resolved": "0.65 eV"}, "hole barrier": {"bar": "missed, with an error in a change of substrate of 0.80 eV, against a bar of 0.40 and 1.71 for predicting no change", "least_change_taken_as_resolved": "0.8 eV"}}, "failed": {"a barrier's change between two metals on one substrate": "an error of 0.44 eV, against a bar of 0.40 and 0.38 for predicting no change", "work of separation": "an error in a change of 1.04 J/m², against a bar of 0.45 and 0.54 for predicting no change"}}, "known_limit": "Against measurements of liquid metals on crystals with a gap, this method's works of separation did worse than predicting no change. They are those of ideal, clean faces, and can be many times the measured ones, above all on diamond, SiC and nitrides.", "warnings": ["r²SCAN often makes a magnetic metal's moments too large, as it may FeSn's.", "Only those faces of Ca₅P₃O₁₂F that have small cells were tried, so it may have one of lower energy.", "Nothing tests how far the two crystals would react in time, or whether this interface could be grown. Other faces, endings or oxygen contents can give very different values."], "caution": "Some of these results are doubtful; see the notes after them.", "substrate": {"formula": "Ca5P3O12F", "space_group": "P6_3/m", "lattice_lengths_A": [9.32, 9.32, 6.859], "face": "(0001)", "cells_in_the_ending": 1, "outer_planes_before_relaxing": "Ca, O₃ at 0.5 Å, Ca₃P₃O₆F at 1.7 Å, O₃ at 3.0 Å (the cut goes through a plane of Ca₂, and leaves it partly filled, with Ca)", "on_the_relaxed_bare_face": "each element's outermost atom lies at a depth of 0.0 Å for Ca, 0.2 Å for O, 1.3 Å for F and 1.4 Å for P", "hse06_gap_eV": 7.54, "r2scan_rvv10_gap_without_spin_orbit_coupling_eV": 6.38, "spin_orbit_coupling_included": false, "bare_ionisation_energy_eV": 7.17, "bare_electron_affinity_eV": -0.38}, "film": {"formula": "FeSn", "space_group": "P6/mmm", "lattice_lengths_A": [5.29, 5.29, 4.48], "face": "(0001)", "cells_in_the_ending": 1, "outer_planes_before_relaxing": "Fe₃Sn, Sn₂ at 2.2 Å", "on_the_relaxed_bare_face": "each element's outermost atom lies at a depth of 0.0 Å for Sn and 0.4 Å for Fe", "note": "The lattice lengths are the unstrained crystal's, and the bare levels the strained film's.", "bare_work_function_eV": 4.76}, "fit": "3 cells of FeSn(0001) on 1 of Ca₅P₃O₁₂F(0001), with [01-10] along [11-20], in 75.2 Å² and 180 atoms; the film is strained by +1.7% and +1.7% in the plane and −1.9% along its normal", "values": {"electron_barrier_eV": 3.7, "hole_barrier_eV": 3.84, "work_of_separation_J_per_m2": 0.56, "shortest_distance_across_A": 2.42, "interface_dipole_eV": 1.43}, "standard_errors": {}, "definitions": {"electron_barrier_eV": "The substrate's conduction edge less the Fermi level.", "hole_barrier_eV": "The Fermi level less the substrate's valence edge.", "work_of_separation_J_per_m2": "The energy to part the interface into two relaxed slabs, with the film still strained.", "shortest_distance_across_A": "The shortest distance between an atom of the substrate and one of the film.", "interface_dipole_eV": "How far joining raises the film's levels against the substrate's, from where a common vacuum level puts them."}, "search": ["the learned potential PET-MAD, with D3's dispersion, relaxed 32 placings of 3 pairs of endings, and has a work of separation of 0.48 J/m² for this one", "Ca₅P₃O₁₂F ends, before relaxing and in one cell of its face, in Ca, O₃ at 0.5 Å, Ca₃P₃O₆F at 1.7 Å, O₃ at 3.0 Å (the cut goes through a plane of Ca₂, and leaves it partly filled, with Ca)", "FeSn ends, before relaxing and in one cell of its face, in Fe₃Sn, Sn₂ at 2.2 Å", "the potential has no spin, and was given Cr in place of Fe", "in the search, magnetic FeSn kept its bulk's structure throughout"], "other_endings": ["in the same DFT with FeSn ending in Sn, Fe₃Sn at 2.2 Å (the cut goes through a plane of Sn₂, and leaves it partly filled, with Sn), which ranks 0.39 J/m² behind: electron barrier 4.77 eV, hole barrier 2.77 eV, dipole +0.27 eV and work of separation 0.37 J/m², with a bare work function of 4.67 eV for FeSn and Sn–O nearest across (its joined cell's furthest atom, of Sn, moved 0.42 Å)", "in the same DFT with FeSn ending in Sn₂, Fe₃Sn at 2.2 Å, which ranks 0.40 J/m² behind: electron barrier 4.47 eV, hole barrier 3.07 eV, dipole +0.57 eV and work of separation 0.27 J/m², with a bare work function of 4.67 eV for FeSn and Sn–O nearest across (its joined cell's furthest atom, of O, moved 0.52 Å)"], "bonding": "shortest distance across 2.42 Å (Sn–O, the film's atom first); contacts within 1.17 times their covalent radii and 0.7 Å of both atoms' shortest: Fe–Ca 4.0 per nm² at 3.10–3.12 Å", "magnetism": ["bulk FeSn is ferromagnetic, with 2.5 µB on Fe and 2.4 µB for each formula unit, which came lowest from 10 collinear starts in VASP's r²SCAN before it was relaxed, by 7 meV for each magnetic atom; longer and non-collinear orders weren't tried, and the real crystal's may differ", "in our DFT code's spheres, which differ from VASP's, its magnetic atoms nearest the interface have 2.8 to 3.0 µB on Fe, against 2.9 µB on Fe at the bare face; inside the slab they have 2.6 to 2.7 µB on Fe", "with spins started as in the bulk, the joined cell has 67.5 µB, and its parts 66.9"], "moments_of_the_structures_atoms_bohr_magnetons": [0.0, -0.0, 0.0, -0.0, 0.0, -0.0, -0.0, -0.0, 0.0, 0.0, 0.0, -0.0, -0.0, 0.0, 0.0, 0.0, -0.0, -0.0, -0.0, -0.0, 0.0, -0.0, 0.0, -0.0, -0.0, 0.0, -0.0, 0.0, -0.0, 0.0, 0.0, -0.0, -0.0, -0.0, -0.0, -0.0, 0.0, 0.0, -0.0, -0.0, -0.0, 0.0, 0.0, -0.0, 0.0, 0.0, -0.0, -0.0, -0.0, -0.0, -0.0, -0.0, 0.0, -0.0, 0.0, 0.0, 0.0, 0.0, 0.0, 0.0, 0.0, 0.0, 0.0, 0.0, -0.0, 0.0, -0.0, -0.0, -0.0, -0.0, 0.0, 0.0, 0.0, -0.0, -0.0, -0.0, -0.0, -0.0, -0.0, -0.0, -0.0, -0.0, -0.0, -0.0, -0.0, -0.0, -0.0, -0.0, -0.0, -0.0, -0.0, -0.0, -0.0, -0.0, -0.0, -0.0, -0.0, -0.0, -0.0, -0.0, 0.0, -0.0, -0.0, -0.0, -0.0, -0.0, -0.0, -0.0, -0.0, -0.0, -0.0, -0.0, -0.0, -0.0, -0.0, -0.0, -0.0, -0.0, -0.0, -0.0, -0.0, 0.0, -0.02, -0.01, -0.01, -0.02, -0.06, -0.05, 2.64, 2.64, 2.63, -0.09, -0.06, -0.06, 2.63, 2.66, 2.67, -0.11, -0.06, -0.06, 2.8, 2.95, 2.97, -0.07, -0.06, -0.05, 2.63, 2.63, 2.64, -0.09, -0.06, -0.06, 2.66, 2.65, 2.65, -0.11, -0.06, -0.07, 2.98, 2.91, 2.94, -0.07, -0.06, -0.05, 2.64, 2.63, 2.64, -0.09, -0.06, -0.06, 2.66, 2.63, 2.64, -0.11, -0.06, -0.07, 2.93, 2.79, 2.78, -0.07], "structure": {"cell_A": [[9.32, 0.0, 0.0], [-4.66, 8.071, 0.0], [0.0, 0.0, 48.0]], "symbols": "Ca O O O Ca Ca Ca P P P O O O O O O F O O O Ca Ca O O O Ca Ca Ca P P P O O O O O O F O O O Ca Ca O O O Ca Ca Ca P P P O O O O O O F O O O Ca Ca O O O Ca Ca Ca P P P O O O O O O F O O O Ca Ca O O O Ca Ca Ca P P P O O O O O O F O O O Ca Ca O O O Ca Ca Ca P P P O O O O O O F O O O Ca Sn Sn Fe Fe Fe Sn Sn Sn Fe Fe Fe Sn Sn Sn Fe Fe Fe Sn Sn Sn Fe Fe Fe Sn Sn Sn Fe Fe Fe Sn Sn Sn Fe Fe Fe Sn Sn Sn Fe Fe Fe Sn Sn Sn Fe Fe Fe Sn Sn Sn Fe Fe Fe Sn", "substrate_atoms": 126, "positions_from_the_learned_potential_A": [[-0.0, 5.38, 7.13], [1.78, 7.11, 7.28], [0.6, 2.98, 7.27], [-2.39, 6.06, 7.27], [3.58, 6.06, 8.62], [2.27, 0.08, 8.62], [8.11, 1.94, 8.62], [-2.68, 5.19, 8.52], [1.51, 3.16, 8.51], [1.17, 7.8, 8.52], [2.84, 2.43, 8.42], [5.79, 1.25, 8.43], [5.34, 4.39, 8.42], [-0.25, 7.18, 8.68], [-1.43, 4.27, 8.69], [1.67, 4.7, 8.68], [9.32, 0.0, 8.39], [0.73, 2.65, 9.75], [-2.73, 6.12, 9.75], [1.99, 7.37, 9.76], [4.66, 2.69, 10.0], [0.0, 5.38, 10.34], [3.88, 5.35, 10.75], [7.36, 2.03, 10.75], [2.74, 0.69, 10.74], [1.09, 2.0, 11.97], [2.38, 8.01, 11.97], [-3.47, 6.12, 11.97], [7.32, 2.97, 11.96], [3.09, 4.85, 11.96], [3.57, 0.25, 11.96], [1.67, 5.43, 11.98], [-0.88, 6.8, 11.98], [-0.79, 3.91, 11.98], [4.92, 1.0, 11.92], [6.0, 3.76, 11.91], [3.06, 3.31, 11.92], [-4.66, 8.07, 11.99], [2.78, 0.69, 13.21], [3.87, 5.31, 13.21], [7.33, 2.06, 13.21], [0.0, 5.38, 13.68], [4.66, 2.69, 13.69], [1.88, 7.38, 14.16], [0.79, 2.76, 14.16], [-2.67, 6.01, 14.16], [3.57, 6.06, 15.4], [2.28, 0.06, 15.4], [8.13, 1.95, 15.4], [-2.66, 5.1, 15.4], [1.58, 3.22, 15.4], [1.09, 7.83, 15.4], [2.99, 2.63, 15.4], [5.54, 1.28, 15.4], [5.44, 4.16, 15.4], [-0.27, 7.09, 15.4], [-1.34, 4.3, 15.4], [1.61, 4.76, 15.4], [0.0, 0.0, 15.4], [0.79, 2.76, 16.63], [-2.67, 6.01, 16.63], [1.88, 7.38, 16.63], [4.66, 2.69, 17.11], [0.0, 5.38, 17.12], [3.87, 5.31, 17.59], [7.33, 2.06, 17.59], [2.78, 0.69, 17.59], [1.09, 2.01, 18.83], [2.38, 8.01, 18.83], [-3.47, 6.12, 18.83], [7.32, 2.97, 18.83], [3.08, 4.85, 18.83], [3.57, 0.24, 18.83], [1.67, 5.44, 18.83], [-0.88, 6.79, 18.83], [-0.78, 3.91, 18.83], [4.93, 0.98, 18.83], [6.0, 3.77, 18.83], [3.05, 3.31, 18.83], [0.0, 0.0, 18.83], [2.78, 0.69, 20.06], [3.87, 5.31, 20.06], [7.33, 2.06, 20.06], [0.0, 5.38, 20.54], [4.66, 2.69, 20.55], [1.88, 7.38, 21.02], [0.79, 2.76, 21.02], [-2.67, 6.01, 21.02], [3.57, 6.07, 22.26], [2.27, 0.06, 22.25], [8.13, 1.95, 22.25], [-2.66, 5.11, 22.27], [1.57, 3.22, 22.26], [1.08, 7.82, 22.26], [3.0, 2.64, 22.24], [5.55, 1.27, 22.25], [5.45, 4.16, 22.25], [-0.27, 7.08, 22.29], [-1.34, 4.32, 22.32], [1.6, 4.76, 22.3], [9.31, 0.01, 22.22], [0.79, 2.71, 23.48], [-2.73, 6.05, 23.48], [1.9, 7.37, 23.48], [4.65, 2.68, 23.88], [0.03, 5.38, 24.2], [3.93, 5.43, 24.48], [7.4, 1.95, 24.45], [2.7, 0.72, 24.43], [1.08, 2.01, 25.63], [2.4, 8.0, 25.61], [-3.44, 6.13, 25.65], [7.37, 2.9, 25.67], [3.15, 4.93, 25.71], [3.5, 0.25, 25.67], [1.81, 5.66, 25.82], [-1.12, 6.8, 25.74], [-0.66, 3.7, 25.76], [4.92, 0.88, 25.55], [6.11, 3.8, 25.52], [2.98, 3.39, 25.56], [-4.64, 8.07, 25.83], [2.84, 0.91, 26.9], [4.06, 5.14, 26.95], [7.11, 2.01, 26.91], [4.68, 2.68, 27.08], [0.99, 2.73, 40.87], [-0.57, 5.42, 40.87], [2.54, 2.73, 38.67], [0.21, 6.76, 38.67], [0.21, 4.07, 38.67], [2.54, 5.42, 38.67], [0.99, 2.73, 36.48], [-0.57, 5.42, 36.48], [2.54, 2.73, 34.28], [0.21, 6.76, 34.28], [0.21, 4.07, 34.28], [2.54, 5.42, 34.28], [0.99, 2.73, 32.08], [-0.57, 5.42, 32.08], [2.54, 2.73, 29.88], [0.21, 6.76, 29.88], [0.21, 4.07, 29.88], [2.54, 5.42, 29.88], [5.65, 5.42, 40.87], [8.75, 0.04, 40.87], [-2.12, 5.42, 38.67], [0.21, 1.38, 38.67], [4.87, 6.76, 38.67], [2.54, 0.04, 38.67], [5.65, 5.42, 36.48], [8.75, 0.04, 36.48], [-2.12, 5.42, 34.28], [0.21, 1.38, 34.28], [4.87, 6.76, 34.28], [2.54, 0.04, 34.28], [5.65, 5.42, 32.08], [8.75, 0.04, 32.08], [-2.12, 5.42, 29.88], [0.21, 1.38, 29.88], [4.87, 6.76, 29.88], [2.54, 0.04, 29.88], [5.65, 0.04, 40.87], [4.09, 2.73, 40.87], [7.2, 0.04, 38.67], [4.87, 4.07, 38.67], [4.87, 1.38, 38.67], [7.2, 2.73, 38.67], [5.65, 0.04, 36.48], [4.09, 2.73, 36.48], [7.2, 0.04, 34.28], [4.87, 4.07, 34.28], [4.87, 1.38, 34.28], [7.2, 2.73, 34.28], [5.65, 0.04, 32.08], [4.09, 2.73, 32.08], [7.2, 0.04, 29.88], [4.87, 4.07, 29.88], [4.87, 1.38, 29.88], [7.2, 2.73, 29.88]], "relaxed_positions_A": [[-0.0, 5.38, 7.13], [1.78, 7.11, 7.28], [0.6, 2.98, 7.27], [-2.39, 6.06, 7.27], [3.58, 6.06, 8.62], [2.27, 0.08, 8.62], [8.11, 1.94, 8.62], [-2.68, 5.19, 8.52], [1.51, 3.16, 8.51], [1.17, 7.8, 8.52], [2.84, 2.43, 8.42], [5.79, 1.25, 8.43], [5.34, 4.39, 8.42], [-0.25, 7.18, 8.68], [-1.43, 4.27, 8.69], [1.67, 4.7, 8.68], [9.32, 0.0, 8.39], [0.73, 2.65, 9.75], [-2.73, 6.12, 9.75], [1.99, 7.37, 9.76], [4.66, 2.69, 10.0], [0.0, 5.38, 10.34], [3.88, 5.35, 10.75], [7.36, 2.03, 10.75], [2.74, 0.69, 10.74], [1.09, 2.0, 11.97], [2.38, 8.01, 11.97], [-3.47, 6.12, 11.97], [7.32, 2.97, 11.96], [3.09, 4.85, 11.96], [3.57, 0.25, 11.96], [1.67, 5.43, 11.98], [-0.88, 6.8, 11.98], [-0.79, 3.91, 11.98], [4.92, 1.0, 11.92], [6.0, 3.76, 11.91], [3.06, 3.31, 11.92], [-4.66, 8.07, 11.99], [2.78, 0.69, 13.21], [3.87, 5.31, 13.21], [7.33, 2.06, 13.21], [0.0, 5.38, 13.68], [4.66, 2.69, 13.69], [1.88, 7.38, 14.16], [0.79, 2.76, 14.16], [-2.67, 6.01, 14.16], [3.57, 6.06, 15.4], [2.28, 0.06, 15.4], [8.13, 1.95, 15.4], [-2.66, 5.1, 15.4], [1.58, 3.22, 15.4], [1.09, 7.83, 15.4], [2.99, 2.63, 15.4], [5.54, 1.28, 15.4], [5.44, 4.16, 15.4], [-0.27, 7.09, 15.4], [-1.34, 4.3, 15.4], [1.61, 4.76, 15.4], [0.0, 0.0, 15.4], [0.79, 2.76, 16.63], [-2.67, 6.01, 16.63], [1.88, 7.38, 16.63], [4.66, 2.69, 17.11], [0.0, 5.38, 17.12], [3.87, 5.31, 17.59], [7.33, 2.06, 17.59], [2.78, 0.69, 17.59], [1.09, 2.01, 18.83], [2.38, 8.01, 18.83], [-3.47, 6.12, 18.83], [7.32, 2.97, 18.83], [3.08, 4.85, 18.83], [3.57, 0.24, 18.83], [1.67, 5.44, 18.83], [-0.88, 6.79, 18.83], [-0.78, 3.91, 18.83], [4.93, 0.98, 18.83], [6.0, 3.77, 18.83], [3.05, 3.31, 18.83], [0.0, 0.0, 18.83], [2.78, 0.69, 20.06], [3.87, 5.31, 20.06], [7.33, 2.06, 20.06], [0.0, 5.38, 20.54], [4.66, 2.69, 20.55], [1.88, 7.38, 21.02], [0.79, 2.76, 21.02], [-2.67, 6.01, 21.02], [3.57, 6.07, 22.25], [2.28, 0.05, 22.25], [8.13, 1.95, 22.25], [-2.66, 5.1, 22.26], [1.57, 3.22, 22.26], [1.09, 7.83, 22.26], [3.0, 2.64, 22.25], [5.53, 1.28, 22.25], [5.45, 4.15, 22.25], [-0.26, 7.08, 22.3], [-1.34, 4.31, 22.3], [1.6, 4.76, 22.3], [9.32, 0.0, 22.22], [0.79, 2.71, 23.49], [-2.72, 6.04, 23.48], [1.92, 7.4, 23.48], [4.65, 2.69, 23.91], [-0.0, 5.38, 24.13], [3.95, 5.33, 24.44], [7.32, 1.98, 24.45], [2.72, 0.74, 24.44], [1.07, 2.02, 25.66], [2.36, 7.99, 25.66], [-3.45, 6.13, 25.66], [7.36, 2.93, 25.66], [3.1, 4.91, 25.65], [3.51, 0.23, 25.65], [1.75, 5.61, 25.69], [-1.08, 6.78, 25.68], [-0.67, 3.74, 25.7], [4.91, 0.91, 25.61], [6.08, 3.8, 25.61], [2.99, 3.36, 25.62], [-4.67, 8.07, 25.73], [2.79, 0.78, 26.91], [3.94, 5.25, 26.92], [7.23, 2.03, 26.92], [4.66, 2.68, 27.18], [1.51, 2.72, 40.83], [-0.04, 5.41, 40.83], [3.07, 2.72, 38.63], [0.74, 6.75, 38.63], [0.74, 4.06, 38.63], [3.07, 5.41, 38.63], [1.51, 2.72, 36.44], [-0.04, 5.41, 36.44], [3.07, 2.72, 34.24], [0.74, 6.75, 34.24], [0.74, 4.06, 34.24], [3.07, 5.41, 34.24], [1.48, 2.73, 32.03], [-0.04, 5.4, 31.88], [3.04, 2.73, 29.86], [0.82, 6.85, 29.67], [0.8, 3.93, 29.65], [3.12, 5.38, 29.21], [6.17, 5.41, 40.83], [9.28, 0.03, 40.83], [-1.59, 5.41, 38.63], [0.74, 1.37, 38.63], [5.4, 6.75, 38.63], [3.07, 0.03, 38.63], [6.17, 5.41, 36.44], [9.28, 0.03, 36.44], [-1.59, 5.41, 34.24], [0.74, 1.37, 34.24], [5.4, 6.75, 34.24], [3.07, 0.03, 34.24], [6.2, 5.41, 32.02], [9.27, 0.04, 31.95], [-1.75, 5.39, 29.65], [0.76, 1.44, 29.76], [5.45, 6.7, 29.76], [3.06, 0.07, 29.2], [6.17, 0.03, 40.83], [4.62, 2.72, 40.83], [7.73, 0.03, 38.63], [5.4, 4.06, 38.63], [5.4, 1.37, 38.63], [7.73, 2.72, 38.63], [6.17, 0.03, 36.44], [4.62, 2.72, 36.44], [7.73, 0.03, 34.24], [5.4, 4.06, 34.24], [5.4, 1.37, 34.24], [7.73, 2.72, 34.24], [6.17, -0.01, 32.02], [4.62, 2.72, 32.03], [7.64, 0.01, 29.7], [5.42, 4.06, 29.85], [5.39, 1.35, 29.88], [7.68, 2.68, 29.22]], "largest_force_eV_per_A": 0.128}, "notes_on_the_results": {"warnings": ["Ca₅P₃O₁₂F's bare levels, and so the dipole, are those of its partly filled plane, and may be far from a real surface's. So may the line-up, where the crystals hardly bond.", "Real FeSn is an antiferromagnet, whose ferromagnetic layers alternate in direction."]}, "run_times": ["structure search with the learned potential PET-MAD and D3 (180 atoms): 696 s on 16 vCPUs (AMD EPYC).", "r²SCAN+rVV10 potentials and edges of a bulk crystal in our DFT code (42 atoms): 20 s on 16 vCPUs (AMD EPYC).", "HSE06 band edges of a bulk crystal in our DFT code (42 atoms): 17 s on 60 vCPUs (AMD EPYC).", "r²SCAN+rVV10 relaxation of a slab in our DFT code, 8 runs (54 to 180 atoms): 86 to 3,613 s each on 16 vCPUs (AMD EPYC, Intel Xeon).", "r²SCAN+rVV10 single point of a slab in our DFT code, 3 runs (180 atoms): 438 to 1,883 s each on 60 vCPUs (Intel Xeon).", "r²SCAN+rVV10 single point of a slab in our DFT code, 4 runs (54 to 126 atoms): 119 to 225 s each on 16 vCPUs (AMD EPYC)."]}